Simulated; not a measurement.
{"formula": "CsLiGd2S4", "space_group": "Cmcm", "property": "Bader charges", "method": {"name": "r²SCAN+rVV10, with Bader's analysis of the density", "program": "our DFT code", "known_error": "In our tests on over 100 crystals, our DFT code's and VASP's mean charges of an element differed by 0.01 e in the median, and by about 0.3 e at most, in perchlorates, where our DFT code's match a calculation with all the electrons."}, "notes": ["Sites are numbered by element in the order of the structure's list, and are given only where an element's atoms differ by 0.05 e or more.", "A Bader charge is not an oxidation state: in a salt it's usually smaller, and in an alloy it also counts how the atoms share the space.", "Our own script averages the atoms' charges, and gives any maximum of the density on a bond between two like atoms of a non-metal or metalloid to those atoms.", "The remaining notes are on the crystal's structure and ground state.", "The gap in r²SCAN+rVV10 is typically 20 to 30% too narrow, by our tests.", "r²SCAN+rVV10 can choose the wrong magnetic order, or give one to a crystal that really has none."], "values": {"mean_charges_e": {"Cs": 0.78, "Li": 0.87, "Gd": 1.94, "S": -1.38}, "charges_of_unlike_sites_e": {"S1": -1.38, "S2": -1.43, "S3": -1.35}, "mean_basin_volumes_Å3": {"Cs": 33.9, "Li": 3.3, "Gd": 17.2, "S": 32.2}}, "structure": {"cell": {"a": 4.089, "b": 13.88, "c": 14.122}, "sites": [["Cs", "4c", 0, 0.1046, 0.25], ["Li", "4c", 0, 0.8254, 0.25], ["Gd", "8f", 0, 0.3658, 0.0595], ["S", "4a", 0, 0, 0], ["S", "4c", 0, 0.4104, 0.25], ["S", "8f", 0, 0.258, 0.6035]], "relaxed_in": "r²SCAN+rVV10", "starting_structure": "a guess, made by putting other elements into another crystal's structure, and relaxing or resizing it with learned potentials"}, "ground_state": {"method": "r²SCAN+rVV10", "program": "our DFT code", "energy_above_hull_meV_per_atom": 0, "magnetic_order": "antiferromagnetic"}, "run_times": {"this_property": ["Our DFT code, r²SCAN+rVV10 single point with Bader charges (16 atoms, 96 k-points, spin-polarised): 36 s on 16 vCPUs (AMD EPYC)."]}}